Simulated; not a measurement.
{"material": "Fm-3m NiSi₂(111) on Pnnm RuSb₂(010)", "family": "metals on semiconductors and insulators", "design": {"substrate": "RuSb2", "film": "NiSi2", "fit": 1}, "method": "One abrupt interface between two stoichiometric slabs in vacuum, at 0 K, with the film strained to the substrate. Indices are on the axes of each space group's standard setting. Each crystal was relaxed beforehand in r²SCAN+rVV10 in VASP. The learned potential PET-MAD ranked its faces and endings, and with D3 chose the arrangement, and but for magnetic metals and some other magnets set the film's thinning and inner displacements and each slab's far face, which DFT holds as they are. r²SCAN+rVV10 in our DFT code (PAW, 480 eV, dipole correction) relaxed up to 6 Å on each side of the interface, and the same atoms of each slab alone, for up to three pairs of endings. The values are those of the pair with the highest work of separation less the cost of its two cuts, which is the potential's less what the bare slabs gain in DFT. Band edges are those of the unstrained bulk crystals in HSE06, plus any spin–orbit shift from r²SCAN in VASP, lined up by the atoms' potentials in each slab's middle, and followed to the interface along any field there.", "check_against_measurements": {"summary": "The barriers were compared with published measurements on 249 pairs, whatever face was measured and with a pair's two barriers related by its measured gap, and were 0.45 eV off for electrons and 0.53 for holes (root mean square), with the largest misses on wide gaps. Their differences between two substrates under one metal beat predicting none, though for electrons only narrowly without the gaps of over 5 eV, but those between two metals on one substrate didn't: they were 0.44 eV off against 0.38, though 70% of those measured at 0.2 eV or more had the right sign. The works were compared with those of 62 pairs, mostly from liquid drops on ceramics or glass and then raised by 28% (the median by which the solid metals' calculated surface energies exceed their liquids' measured surface tensions), and were 0.76 J/m² too high on average, most of all on nitrides, SiC and diamond, and their differences were worse than predicting none (1.04 against 0.54 J/m²). The dipole is unchecked. Where two metals' barriers were calculated to differ by 0.65 eV or more, the measured difference was typically a third of that, so a ranking of metals is the calculation's, and may not hold in real contacts. The 25 electron barriers that were calculated at 0.6 eV or less, with 1.5 eV or more for holes, were 0.5 eV too low on average. About a fifth of the library was added after this comparison: most of its magnets, ordered alloys and semimetals, every crystal of over 24 atoms, and those with Pr, Nd or a noble gas. Eleven electron barriers with those metals, seven of them Cr's, were then 0.77 eV off, or 0.43 without Cr on BN, which was 2.2 eV too low. Three more were stopped unfinished.", "properties": {"electron barrier": {"bar": "missed, with an error in a change of substrate of 0.63 eV, against a bar of 0.40 and 1.31 for predicting no change", "least_change_taken_as_resolved": "0.65 eV"}, "hole barrier": {"bar": "missed, with an error in a change of substrate of 0.80 eV, against a bar of 0.40 and 1.71 for predicting no change", "least_change_taken_as_resolved": "0.8 eV"}}, "failed": {"a barrier's change between two metals on one substrate": "an error of 0.44 eV, against a bar of 0.40 and 0.38 for predicting no change", "work of separation": "an error in a change of 1.04 J/m², against a bar of 0.45 and 0.54 for predicting no change"}}, "known_limit": "Against measurements of liquid metals on crystals with a gap, this method's works of separation did worse than predicting no change. They are those of ideal, clean faces, and can be many times the measured ones, above all on diamond, SiC and nitrides.", "warnings": ["Nothing tests how far the two crystals would react in time, or whether this interface could be grown. Other faces, endings or oxygen contents can give very different values."], "caution": "Some of these results are doubtful; see the notes after them.", "substrate": {"formula": "RuSb2", "space_group": "Pnnm", "lattice_lengths_A": [5.96, 6.696, 3.201], "face": "(010)", "cells_in_the_ending": 1, "outer_planes_before_relaxing": "Sb, Ru at 0.9 Å, Sb at 1.9 Å", "on_the_relaxed_bare_face": "each element's outermost atom lies at a depth of 0.0 Å for Sb and 1.2 Å for Ru", "hse06_gap_eV": 0.52, "r2scan_rvv10_gap_without_spin_orbit_coupling_eV": 0.17, "spin_orbit_coupling_included": true, "bare_ionisation_energy_eV": 5.33, "bare_electron_affinity_eV": 4.81}, "film": {"formula": "NiSi2", "space_group": "Fm-3m", "lattice_lengths_A": [5.375, 5.375, 5.375], "face": "(111)", "cells_in_the_ending": 1, "outer_planes_before_relaxing": "Si, Ni at 0.8 Å, Si at 1.6 Å", "on_the_relaxed_bare_face": "each element's outermost atom lies at a depth of 0.0 Å for Si and 0.7 Å for Ni", "note": "The lattice lengths are the unstrained crystal's, and the bare levels the strained film's.", "bare_work_function_eV": 4.75}, "fit": "3 cells of NiSi₂(111) on 2 of RuSb₂(010), with [11-2] along [001], in 38.2 Å² and 78 atoms; the film is strained by +4.5% and −2.7% in the plane and −0.4% along its normal", "values": {"electron_barrier_eV": -0.08, "hole_barrier_eV": 0.6, "work_of_separation_J_per_m2": 1.57, "shortest_distance_across_A": 2.5, "interface_dipole_eV": 0.02}, "standard_errors": {"electron_barrier_eV": 0.2, "hole_barrier_eV": 0.2, "interface_dipole_eV": 0.2}, "definitions": {"electron_barrier_eV": "The substrate's conduction edge less the Fermi level.", "hole_barrier_eV": "The Fermi level less the substrate's valence edge.", "work_of_separation_J_per_m2": "The energy to part the interface into two relaxed slabs, with the film still strained.", "shortest_distance_across_A": "The shortest distance between an atom of the substrate and one of the film.", "interface_dipole_eV": "How far joining raises the film's levels against the substrate's, from where a common vacuum level puts them.", "standard_errors": "Rough allowances for tied endings, a field in a slab, charge in r²SCAN's bands or a semimetal's gap on the k-mesh. They aren't statistical, and leave out the method's own error."}, "search": ["the learned potential PET-MAD, with D3's dispersion, relaxed 32 placings, and has a work of separation of 1.80 J/m² for this one", "RuSb₂ ends, before relaxing and in one cell of its face, in Sb, Ru at 0.9 Å, Sb at 1.9 Å", "NiSi₂ ends, before relaxing and in one cell of its face, in Si, Ni at 0.8 Å, Si at 1.6 Å"], "other_endings": [], "bonding": "shortest distance across 2.50 Å (Si–Ru, the film's atom first); contacts within 1.17 times their covalent radii and 0.7 Å of both atoms' shortest: Si–Ru 5.2 per nm² at 2.50–2.55 Å, Si–Sb 5.2 per nm² at 2.55–2.77 Å, Ni–Sb 5.2 per nm² at 2.57–3.07 Å", "structure": {"cell_A": [[-6.402, 0.0, 0.0], [-3.201, -5.96, 0.0], [0.0, 0.0, 48.0]], "symbols": "Sb Ru Sb Sb Ru Sb Sb Ru Sb Sb Ru Sb Sb Ru Sb Sb Ru Sb Sb Ru Sb Sb Ru Sb Sb Ru Sb Sb Ru Sb Sb Ru Sb Sb Ru Sb Sb Ru Sb Sb Ru Sb Si Ni Si Si Ni Si Si Ni Si Si Ni Si Si Ni Si Si Ni Si Si Ni Si Si Ni Si Si Ni Si Si Ni Si Si Ni Si Si Ni Si", "substrate_atoms": 42, "positions_from_the_learned_potential_A": [[-4.8, -1.86, 6.77], [-3.2, -0.08, 7.91], [-4.8, -4.08, 8.69], [-6.4, -1.1, 10.22], [-4.8, -2.99, 11.13], [-6.4, -4.87, 12.08], [-4.8, -1.9, 13.53], [-3.2, 0.0, 14.48], [-4.8, -4.06, 15.43], [-6.4, -1.08, 16.88], [-4.8, -2.98, 17.83], [-6.4, -4.87, 18.78], [-4.8, -1.9, 20.23], [-3.2, 0.0, 21.18], [-4.8, -4.06, 22.13], [-6.4, -1.08, 23.58], [-4.81, -2.97, 24.53], [-6.4, -4.9, 25.47], [-4.85, -1.78, 26.86], [-3.2, -0.1, 27.94], [-4.9, -4.02, 28.55], [-1.6, -1.86, 6.77], [-6.4, -0.08, 7.91], [-8.0, -4.08, 8.69], [-3.2, -1.1, 10.22], [-8.01, -2.99, 11.13], [-3.2, -4.87, 12.08], [-1.6, -1.9, 13.53], [0.0, 0.0, 14.48], [-8.0, -4.06, 15.43], [-3.2, -1.08, 16.88], [-8.0, -2.98, 17.83], [-3.2, -4.87, 18.78], [-1.6, -1.9, 20.23], [0.0, 0.0, 21.18], [-8.0, -4.06, 22.13], [-3.2, -1.08, 23.58], [-8.0, -2.97, 24.55], [-3.2, -4.86, 25.46], [-1.55, -1.79, 26.89], [-3.18, -5.86, 27.95], [-7.96, -3.99, 28.67], [-4.11, -3.36, 41.23], [-5.14, -5.35, 40.48], [-2.97, -5.35, 39.76], [-5.16, -5.34, 38.19], [-3.0, -5.34, 37.41], [-4.02, -3.36, 36.66], [-3.01, -5.37, 35.11], [-4.0, -3.36, 34.36], [-5.06, -5.34, 33.65], [-3.97, -3.35, 32.02], [-5.06, -5.32, 31.43], [-9.4, -5.66, 30.39], [-0.91, -1.37, 41.23], [-1.94, -3.36, 40.48], [-6.17, -3.36, 39.76], [-1.96, -3.36, 38.19], [-6.2, -3.36, 37.41], [-0.82, -1.37, 36.66], [-6.19, -3.36, 35.09], [-0.85, -1.4, 34.34], [-1.85, -3.36, 33.49], [-0.92, -1.37, 31.96], [-1.88, -3.34, 31.13], [-6.02, -3.29, 30.73], [-7.31, -5.35, 41.23], [-5.14, -1.38, 40.48], [-2.97, -1.38, 39.76], [-5.16, -1.37, 38.19], [-3.0, -1.37, 37.41], [-7.22, -5.35, 36.66], [-3.01, -1.35, 35.11], [-7.25, -5.31, 34.34], [-5.06, -1.37, 33.66], [-7.27, -5.34, 31.97], [-5.05, -1.38, 31.44], [-3.04, -1.12, 30.22]], "relaxed_positions_A": [[-4.8, -1.86, 6.77], [-3.2, -0.08, 7.91], [-4.8, -4.08, 8.69], [-6.4, -1.1, 10.22], [-4.8, -2.99, 11.13], [-6.4, -4.87, 12.08], [-4.8, -1.9, 13.53], [-3.2, 0.0, 14.48], [-4.8, -4.06, 15.43], [-6.4, -1.08, 16.88], [-4.8, -2.98, 17.83], [-6.4, -4.87, 18.78], [-4.8, -1.9, 20.23], [-3.2, 0.0, 21.18], [-4.8, -4.06, 22.13], [-6.4, -1.08, 23.58], [-4.81, -2.97, 24.54], [-6.4, -4.89, 25.48], [-4.85, -1.8, 26.88], [-3.21, -0.1, 27.93], [-4.9, -4.05, 28.59], [-1.6, -1.86, 6.77], [-6.4, -0.08, 7.91], [-8.0, -4.08, 8.69], [-3.2, -1.1, 10.22], [-8.01, -2.99, 11.13], [-3.2, -4.87, 12.08], [-1.6, -1.9, 13.53], [0.0, 0.0, 14.48], [-8.0, -4.06, 15.43], [-3.2, -1.08, 16.88], [-8.0, -2.98, 17.83], [-3.2, -4.87, 18.78], [-1.6, -1.9, 20.23], [0.0, 0.0, 21.18], [-8.0, -4.06, 22.13], [-3.2, -1.08, 23.58], [-8.0, -2.97, 24.55], [-3.2, -4.86, 25.47], [-1.57, -1.79, 26.89], [-3.18, -5.87, 27.94], [-7.95, -4.0, 28.68], [-4.19, -3.36, 41.25], [-5.22, -5.35, 40.5], [-3.05, -5.35, 39.78], [-5.24, -5.35, 38.21], [-3.08, -5.35, 37.43], [-4.1, -3.36, 36.68], [-3.03, -5.35, 35.12], [-4.02, -3.35, 34.38], [-5.07, -5.32, 33.63], [-3.94, -3.33, 32.02], [-5.02, -5.29, 31.4], [-9.35, -5.64, 30.42], [-0.99, -1.38, 41.25], [-2.02, -3.37, 40.5], [-6.25, -3.37, 39.78], [-2.04, -3.36, 38.21], [-6.28, -3.36, 37.43], [-0.9, -1.38, 36.68], [-6.22, -3.34, 35.1], [-0.88, -1.38, 34.35], [-1.87, -3.35, 33.51], [-0.89, -1.35, 31.98], [-1.83, -3.35, 31.15], [-6.0, -3.27, 30.76], [-7.39, -5.35, 41.25], [-5.22, -1.38, 40.5], [-3.05, -1.38, 39.78], [-5.24, -1.37, 38.21], [-3.08, -1.37, 37.43], [-7.3, -5.35, 36.68], [-3.03, -1.34, 35.13], [-7.26, -5.3, 34.35], [-5.08, -1.36, 33.66], [-7.23, -5.33, 31.98], [-5.02, -1.36, 31.44], [-3.0, -1.14, 30.25]], "largest_force_eV_per_A": 0.014}, "notes_on_the_results": {"warnings": ["Alone, the slab of RuSb₂ has states deep in its gap, as a face that isn't fully reconstructed does. Its bare levels, the dipole and the work may therefore be far from a real surface's, and so may the line-up where the crystals hardly bond.", "The Fermi level has reached r²SCAN's own conduction band, whose carriers hold it back, so the barriers are less sure. The edges are read just behind the relaxed atoms.", "A negative barrier's size isn't reliable, since the edges were corrected after the charge had settled, and the k-mesh misses the band's extremum. It means that there is little or no barrier, and that the other is about the gap."]}, "run_times": ["structure search with the learned potential PET-MAD and D3 (78 atoms): 85 s on 16 vCPUs (Intel Xeon).", "r²SCAN+rVV10 potentials and edges of a bulk crystal in our DFT code (6 atoms): 5 s on 16 vCPUs (AMD EPYC).", "HSE06 band edges of a bulk crystal in our DFT code (6 atoms): 38 s on 16 vCPUs (Intel Xeon).", "r²SCAN+rVV10 relaxation of a slab in our DFT code, 3 runs (36 to 78 atoms): 73 to 268 s each on 16 vCPUs (AMD EPYC).", "r²SCAN+rVV10 single point of a slab in our DFT code, 3 runs (36 to 78 atoms): 45 to 217 s each on 16 vCPUs (AMD EPYC, Intel Xeon)."]}